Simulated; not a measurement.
{"material": "I4₁/amd Mg₂NF(001) on Cmcm CaPtO₃(010)", "family": "junctions of semiconductors and insulators", "design": {"substrate": "CaPtO3", "film": "Mg2NF", "fit": 1}, "method": "One abrupt interface between two stoichiometric slabs in vacuum, at 0 K, with the film strained to the substrate. Indices are on the axes of each space group's standard setting. Each crystal was relaxed beforehand in r²SCAN+rVV10 in VASP. The learned potential PET-MAD ranked its faces and endings, and with D3 chose the arrangement, and but for magnetic metals and some other magnets set the film's thinning and inner displacements and each slab's far face, which DFT holds as they are. r²SCAN+rVV10 in our DFT code (PAW, 480 eV, dipole correction) relaxed up to 6 Å on each side of the interface, and the same atoms of each slab alone, for up to three pairs of endings. The values are those of the pair whose joined cell has the lowest energy in that DFT, once their unlike far faces are allowed for. The joined cells have the same atoms, and what one far face costs more than another is taken from single points of the same method, on slabs as wide as one repeat of the ending, which have those far faces, as the potential relaxed them, under the same top. Band edges are those of the unstrained bulk crystals in HSE06, plus any spin–orbit shift, lined up by the atoms' potentials in each slab's middle, and followed to the interface along any field there. The spin–orbit shifts of CaPtO₃ are from r²SCAN in VASP.", "check_against_measurements": {"summary": "The valence offsets were compared with published measurements on 103 pairs, whatever face was measured, and the conduction offsets on 40, many of them derived from measured gaps. They were 0.91 and 0.93 eV off (root mean square). Half of the valence offsets were within 0.38 eV, but 19 missed by over 1 eV, and the worst by 3.9 eV. Sorted afterwards, those with a face that is said to be made neutral by a partly filled plane, or with a warning of a field, did no better than predicting no change, and those with a gap of over 6 eV were about 1.2 eV off. The work and the dipole are unchecked. About a fifth of the library was added after this comparison: most of its magnets, ordered alloys and semimetals, every crystal of over 24 atoms, and those with Pr, Nd or a noble gas.", "properties": {"valence offset": {"bar": "missed, with a mean error in a change of 0.92 eV, against a bar of 0.35 and 1.76 for predicting no change", "least_change_taken_as_resolved": "0.95 eV"}, "conduction offset": {"bar": "missed, with a mean error in a change of 0.70 eV, against a bar of 0.35 and 1.42 for predicting no change", "least_change_taken_as_resolved": "0.95 eV"}}}, "known_limit": "Our DFT code often warns that a k-mesh, which is shifted off Γ, lacks the crystal's symmetry. For 107 bulk crystals with that warning, the HSE06 gaps were within 0.1 eV of VASP's. Its effect on the slabs is untested.", "warnings": ["Nothing tests how far the two crystals would react in time, or whether this interface could be grown. Other faces, endings or oxygen contents can give very different values."], "caution": "Some of these results are doubtful; see the notes after them.", "substrate": {"formula": "CaPtO3", "space_group": "Cmcm", "lattice_lengths_A": [3.142, 9.849, 7.357], "face": "(010)", "cells_in_the_ending": 1, "outer_planes_before_relaxing": "Ca, O₂ at 1.2 Å, O at 1.7 Å, Pt₂ at 2.5 Å (the cut goes through a plane of Ca₂, and leaves it partly filled, with Ca)", "on_the_relaxed_bare_face": "each element's outermost atom lies at a depth of 0.0 Å for Ca, 0.8 Å for O and 2.1 Å for Pt", "hse06_gap_eV": 3.1, "r2scan_rvv10_gap_without_spin_orbit_coupling_eV": 1.64, "spin_orbit_coupling_included": true, "bare_ionisation_energy_eV": 2.67, "bare_electron_affinity_eV": -0.43}, "film": {"formula": "Mg2NF", "space_group": "I4_1/amd", "lattice_lengths_A": [4.156, 4.156, 9.986], "face": "(001)", "cells_in_the_ending": 1, "outer_planes_before_relaxing": "Mg, NF at 0.4 Å, Mg at 0.7 Å, Mg at 2.5 Å", "on_the_relaxed_bare_face": "each element's outermost atom lies at a depth of 0.0 Å for Mg, 0.0 Å for F and 0.4 Å for N", "note": "The lattice lengths are the unstrained crystal's, and the bare levels the strained film's.", "hse06_gap_eV": 3.67, "r2scan_rvv10_gap_without_spin_orbit_coupling_eV": 2.93, "spin_orbit_coupling_included": false, "bare_ionisation_energy_eV": 4.62, "bare_electron_affinity_eV": 0.95}, "fit": "4 cells of Mg₂NF(001) on 3 of CaPtO₃(010), with [010] along [10-1], in 69.3 Å² and 278 atoms; the film is strained by +4.7% and −4.1% in the plane and +0.1% along its normal", "values": {"valence_offset_eV": 0.49, "conduction_offset_eV": 1.07, "work_of_separation_J_per_m2": 1.09, "shortest_distance_across_A": 2.07, "interface_dipole_eV": 2.45, "alignment": "staggered (type II), with the lower conduction edge in CaPtO₃ and the higher valence edge in Mg₂NF"}, "standard_errors": {}, "definitions": {"valence_offset_eV": "The film's valence edge less the substrate's.", "conduction_offset_eV": "The film's conduction edge less the substrate's.", "work_of_separation_J_per_m2": "The energy to part the interface into two relaxed slabs, with the film still strained.", "shortest_distance_across_A": "The shortest distance between an atom of the substrate and one of the film.", "interface_dipole_eV": "How far joining raises the film's levels against the substrate's, from where a common vacuum level puts them."}, "search": ["the learned potential PET-MAD, with D3's dispersion, relaxed 30 placings of 3 pairs of endings, and has a work of separation of 1.21 J/m² for this one", "CaPtO₃ ends, before relaxing and in one cell of its face, in Ca, O₂ at 1.2 Å, O at 1.7 Å, Pt₂ at 2.5 Å (the cut goes through a plane of Ca₂, and leaves it partly filled, with Ca)", "Mg₂NF ends, before relaxing and in one cell of its face, in Mg, NF at 0.4 Å, Mg at 0.7 Å, Mg at 2.5 Å"], "other_endings": null, "bonding": "shortest distance across 2.07 Å (Mg–O, the film's atom first); contacts within 1.17 times their covalent radii and 0.7 Å of both atoms' shortest: Mg–O 10.1 per nm² at 2.07–2.28 Å, N–Ca 5.8 per nm² at 2.22–2.74 Å, F–Ca 5.8 per nm² at 2.31–2.43 Å, Mg–Pt 2.9 per nm² at 2.61–2.62 Å, Mg–Ca 5.8 per nm² at 2.85–2.97 Å", "structure": {"cell_A": [[3.142, 7.357, 0.0], [-9.426, 0.0, 0.0], [0.0, 0.0, 57.6]], "symbols": "Ca O O O Pt Pt O O O Ca Ca O O O Pt Pt O O O Ca Ca O O O Pt Pt O O O Ca Ca O O O Pt Pt O O O Ca Ca O O O Pt Pt O O O Ca Ca O O O Pt Pt O O O Ca Ca O O O Pt Pt O O O Ca Ca O O O Pt Pt O O O Ca Ca O O O Pt Pt O O O Ca Ca O O O Pt Pt O O O Ca Ca O O O Pt Pt O O O Ca Ca O O O Pt Pt O O O Ca Ca O O O Pt Pt O O O Ca Ca O O O Pt Pt O O O Ca Ca O O O Pt Pt O O O Ca Mg N F Mg Mg N F Mg Mg N F Mg Mg N F Mg Mg N F Mg Mg N F Mg Mg N F Mg Mg N F Mg Mg N F Mg Mg N F Mg Mg N F Mg Mg N F Mg Mg N F Mg Mg N F Mg Mg N F Mg Mg N F Mg Mg N F Mg Mg N F Mg Mg N F Mg Mg N F Mg Mg N F Mg Mg N F Mg Mg N F Mg Mg N F Mg Mg N F Mg Mg N F Mg Mg N F Mg Mg N F Mg Mg N F Mg Mg N F Mg Mg N F Mg Mg N F Mg", "substrate_atoms": 150, "positions_from_the_learned_potential_A": [[-4.72, 1.84, 6.9], [-4.71, 7.08, 7.73], [-4.71, 3.95, 7.73], [-6.29, 1.84, 8.29], [-6.28, 3.73, 9.01], [-3.14, 7.31, 9.01], [-6.28, 5.52, 9.82], [-4.71, 0.29, 10.29], [-4.71, 3.39, 10.29], [-3.14, 1.84, 11.45], [-4.71, 5.52, 11.49], [-6.28, 7.01, 12.67], [-6.28, 4.03, 12.67], [-4.71, 1.84, 13.12], [-4.71, 3.68, 13.94], [-4.71, 0.0, 13.94], [-4.71, 5.52, 14.76], [-6.28, 0.35, 15.21], [-6.28, 3.33, 15.21], [-4.71, 1.84, 16.39], [-6.28, 5.52, 16.41], [-4.71, 7.01, 17.59], [-4.71, 4.03, 17.59], [-6.28, 1.84, 18.05], [-6.28, 3.68, 18.86], [-6.28, 0.0, 18.86], [-6.28, 5.52, 19.68], [-4.71, 0.35, 20.13], [-4.71, 3.33, 20.13], [-3.14, 1.84, 21.31], [-4.71, 5.52, 21.34], [-6.28, 7.01, 22.52], [-6.28, 4.03, 22.52], [-4.71, 1.84, 22.97], [-4.71, 3.68, 23.79], [-4.71, 0.0, 23.79], [-4.71, 5.52, 24.61], [-3.14, 0.35, 25.06], [-3.14, 3.33, 25.06], [-4.7, 1.84, 26.24], [-6.29, 5.49, 26.24], [-4.7, 6.98, 27.42], [-4.71, 3.98, 27.48], [-3.11, 1.85, 27.92], [-6.32, 3.61, 28.68], [-6.3, 0.06, 28.72], [-6.52, 5.46, 29.44], [-4.71, 0.51, 29.98], [-4.77, 3.27, 29.98], [-4.89, 5.38, 30.83], [-1.58, 1.84, 6.9], [-1.57, 7.08, 7.73], [-1.57, 3.95, 7.73], [-3.15, 1.84, 8.29], [-3.14, 3.73, 9.01], [0.0, 7.31, 9.01], [-3.14, 5.52, 9.82], [-1.57, 0.29, 10.29], [-1.57, 3.39, 10.29], [-0.0, 1.84, 11.45], [-1.57, 5.52, 11.49], [-3.14, 7.01, 12.67], [-3.14, 4.03, 12.67], [-1.57, 1.84, 13.12], [-1.57, 3.68, 13.94], [-1.57, 0.0, 13.94], [-1.57, 5.52, 14.76], [-3.14, 0.35, 15.21], [-3.14, 3.33, 15.21], [-1.57, 1.84, 16.39], [-3.14, 5.52, 16.41], [-1.57, 7.01, 17.59], [-1.57, 4.03, 17.59], [-3.14, 1.84, 18.05], [-3.14, 3.68, 18.86], [-3.14, 0.0, 18.86], [-3.14, 5.52, 19.68], [-1.57, 0.35, 20.13], [-1.57, 3.33, 20.13], [-0.0, 1.84, 21.31], [-1.57, 5.52, 21.34], [-3.14, 7.01, 22.52], [-3.14, 4.03, 22.52], [-1.57, 1.84, 22.97], [-1.57, 3.68, 23.79], [-1.57, 0.0, 23.79], [-1.57, 5.52, 24.61], [-0.0, 0.35, 25.06], [-0.0, 3.33, 25.06], [-1.56, 1.85, 26.24], [-3.14, 5.52, 26.26], [-1.53, 7.06, 27.52], [-1.61, 4.07, 27.45], [-0.01, 1.84, 27.91], [-3.14, 3.64, 28.75], [-3.1, 0.06, 28.78], [-3.24, 5.53, 29.46], [-1.44, 0.43, 30.03], [-1.47, 3.42, 30.03], [-1.63, 5.83, 30.81], [-7.86, 1.84, 6.9], [1.57, 7.08, 7.73], [1.57, 3.95, 7.73], [-0.01, 1.84, 8.29], [0.0, 3.73, 9.01], [-6.28, 7.31, 9.01], [0.0, 5.52, 9.82], [-7.85, 0.29, 10.29], [-7.85, 3.39, 10.29], [-6.28, 1.84, 11.45], [1.57, 5.52, 11.49], [0.0, 7.01, 12.67], [0.0, 4.03, 12.67], [-7.86, 1.84, 13.12], [1.57, 3.68, 13.94], [-7.86, 0.0, 13.94], [1.57, 5.52, 14.76], [-0.0, 0.35, 15.21], [-0.0, 3.33, 15.21], [-7.86, 1.84, 16.39], [0.0, 5.52, 16.41], [1.57, 7.01, 17.59], [1.57, 4.03, 17.59], [-0.0, 1.84, 18.05], [-0.0, 3.68, 18.86], [0.0, 0.0, 18.86], [-0.0, 5.52, 19.68], [-7.86, 0.35, 20.13], [-7.86, 3.33, 20.13], [-6.28, 1.84, 21.31], [1.57, 5.52, 21.34], [-0.0, 7.01, 22.52], [-0.0, 4.03, 22.52], [-7.86, 1.84, 22.97], [1.57, 3.68, 23.79], [-7.86, 0.0, 23.79], [1.57, 5.52, 24.61], [-6.28, 0.35, 25.06], [-6.28, 3.33, 25.06], [-7.87, 1.83, 26.22], [0.0, 5.55, 26.24], [1.54, 7.01, 27.43], [1.57, 4.01, 27.38], [-6.29, 1.82, 27.85], [0.0, 3.76, 28.66], [-6.3, 7.28, 28.66], [0.12, 5.54, 29.58], [-7.94, 0.3, 29.99], [-7.92, 3.2, 29.88], [0.84, 4.14, 31.81], [-5.56, 0.21, 50.7], [-4.78, 2.04, 50.26], [-7.52, 1.12, 50.7], [-1.24, 4.8, 50.01], [-4.78, 2.04, 48.17], [-6.74, 2.96, 47.86], [-5.56, 0.2, 47.57], [-0.46, 6.64, 47.43], [-6.74, 2.96, 45.7], [-7.52, 1.12, 45.29], [-4.77, 2.04, 45.45], [-5.56, 0.2, 44.96], [-7.52, 1.12, 43.19], [-5.56, 0.2, 42.86], [-6.74, 2.96, 42.7], [-3.2, 5.72, 42.45], [-5.56, 0.2, 40.71], [-4.77, 2.04, 40.29], [-7.52, 1.12, 40.45], [-1.24, 4.8, 39.96], [-4.77, 2.04, 38.19], [-6.74, 2.96, 37.86], [-5.56, 0.2, 37.7], [-0.45, 6.64, 37.45], [-6.82, 2.98, 35.74], [-7.54, 1.15, 35.23], [-4.77, 2.04, 35.7], [-5.53, 0.37, 34.98], [-7.48, 1.13, 33.02], [-5.5, 0.17, 32.86], [-1.22, 4.85, 32.87], [-3.23, 5.74, 33.25], [-3.99, 3.88, 50.7], [-3.2, 5.72, 50.26], [-5.95, 4.8, 50.7], [-2.81, 1.12, 50.01], [-3.2, 5.72, 48.17], [-5.17, 6.64, 47.86], [-3.99, 3.88, 47.57], [-2.03, 2.96, 47.43], [-5.17, 6.64, 45.7], [-5.95, 4.8, 45.29], [-3.2, 5.72, 45.45], [-3.99, 3.88, 44.96], [-5.95, 4.8, 43.19], [-3.99, 3.88, 42.86], [-5.17, 6.64, 42.7], [-4.78, 2.04, 42.45], [-3.99, 3.88, 40.71], [-3.2, 5.72, 40.29], [-5.95, 4.8, 40.45], [-2.81, 1.12, 39.96], [-3.2, 5.72, 38.19], [-5.17, 6.64, 37.86], [-3.99, 3.88, 37.7], [-2.03, 2.96, 37.45], [-5.2, 6.67, 35.68], [-5.95, 4.78, 35.37], [-3.2, 5.72, 35.28], [-4.02, 3.72, 34.96], [-6.03, 4.72, 33.36], [-4.02, 3.93, 32.85], [-2.9, 1.16, 32.39], [-4.77, 1.96, 31.67], [-0.07, 2.04, 50.7], [0.72, 3.88, 50.26], [-2.02, 2.96, 50.7], [-5.17, 6.64, 50.01], [0.72, 3.88, 48.17], [-1.24, 4.8, 47.86], [-0.06, 2.04, 47.57], [-7.52, 1.12, 47.43], [-1.24, 4.8, 45.7], [-2.02, 2.96, 45.29], [0.73, 3.88, 45.45], [-0.06, 2.04, 44.96], [-2.03, 2.96, 43.19], [-0.06, 2.04, 42.86], [-1.24, 4.8, 42.7], [-0.85, 0.2, 42.45], [-0.06, 2.04, 40.71], [0.72, 3.88, 40.29], [-2.02, 2.96, 40.45], [-5.17, 6.64, 39.96], [0.72, 3.88, 38.19], [-1.24, 4.8, 37.86], [-0.06, 2.04, 37.7], [-7.52, 1.12, 37.45], [-1.2, 4.76, 35.67], [-2.01, 2.92, 35.21], [0.7, 3.88, 35.49], [-0.07, 2.01, 34.73], [-2.1, 2.94, 33.0], [-0.08, 1.93, 32.56], [-5.07, 6.54, 32.9], [-1.14, 0.18, 32.09], [1.5, 5.72, 50.7], [-0.85, 0.2, 50.26], [-0.45, 6.64, 50.7], [-6.74, 2.96, 50.01], [-0.85, 0.2, 48.17], [-2.81, 1.12, 47.86], [1.51, 5.72, 47.57], [-5.95, 4.8, 47.43], [-2.81, 1.12, 45.7], [-0.45, 6.64, 45.29], [-0.85, 0.2, 45.45], [1.51, 5.72, 44.96], [-0.45, 6.64, 43.19], [1.51, 5.72, 42.86], [-2.81, 1.12, 42.7], [0.72, 3.88, 42.45], [1.51, 5.72, 40.71], [-0.85, 0.2, 40.29], [-0.45, 6.64, 40.45], [-6.74, 2.96, 39.96], [-0.85, 0.2, 38.19], [-2.81, 1.12, 37.86], [1.51, 5.72, 37.7], [-5.95, 4.8, 37.45], [-2.74, 1.11, 35.76], [-0.46, 6.67, 35.36], [-0.82, 0.22, 35.63], [1.51, 5.75, 35.05], [-0.39, 6.78, 33.34], [1.55, 5.86, 33.03], [-6.69, 2.98, 32.51], [0.04, 1.83, 30.41]], "relaxed_positions_A": [[-4.72, 1.84, 6.9], [-4.71, 7.08, 7.73], [-4.71, 3.95, 7.73], [-6.29, 1.84, 8.29], [-6.28, 3.73, 9.01], [-3.14, 7.31, 9.01], [-6.28, 5.52, 9.82], [-4.71, 0.29, 10.29], [-4.71, 3.39, 10.29], [-3.14, 1.84, 11.45], [-4.71, 5.52, 11.49], [-6.28, 7.01, 12.67], [-6.28, 4.03, 12.67], [-4.71, 1.84, 13.12], [-4.71, 3.68, 13.94], [-4.71, 0.0, 13.94], [-4.71, 5.52, 14.76], [-6.28, 0.35, 15.21], [-6.28, 3.33, 15.21], [-4.71, 1.84, 16.39], [-6.28, 5.52, 16.41], [-4.71, 7.01, 17.59], [-4.71, 4.03, 17.59], [-6.28, 1.84, 18.05], [-6.28, 3.68, 18.86], [-6.28, 0.0, 18.86], [-6.28, 5.52, 19.68], [-4.71, 0.35, 20.13], [-4.71, 3.33, 20.13], [-3.14, 1.84, 21.31], [-4.71, 5.52, 21.34], [-6.28, 7.01, 22.52], [-6.28, 4.03, 22.52], [-4.71, 1.84, 22.97], [-4.71, 3.68, 23.79], [-4.71, 0.0, 23.79], [-4.71, 5.52, 24.61], [-3.14, 0.35, 25.06], [-3.14, 3.33, 25.06], [-4.69, 1.84, 26.23], [-6.29, 5.49, 26.24], [-4.69, 6.98, 27.41], [-4.71, 3.99, 27.47], [-3.11, 1.85, 27.9], [-6.32, 3.62, 28.67], [-6.3, 0.06, 28.71], [-6.5, 5.46, 29.44], [-4.71, 0.51, 29.96], [-4.77, 3.27, 29.97], [-4.88, 5.37, 30.84], [-1.58, 1.84, 6.9], [-1.57, 7.08, 7.73], [-1.57, 3.95, 7.73], [-3.15, 1.84, 8.29], [-3.14, 3.73, 9.01], [0.0, 7.31, 9.01], [-3.14, 5.52, 9.82], [-1.57, 0.29, 10.29], [-1.57, 3.39, 10.29], [0.0, 1.84, 11.45], [-1.57, 5.52, 11.49], [-3.14, 7.01, 12.67], [-3.14, 4.03, 12.67], [-1.57, 1.84, 13.12], [-1.57, 3.68, 13.94], [-1.57, 0.0, 13.94], [-1.57, 5.52, 14.76], [-3.14, 0.35, 15.21], [-3.14, 3.33, 15.21], [-1.57, 1.84, 16.39], [-3.14, 5.52, 16.41], [-1.57, 7.01, 17.59], [-1.57, 4.03, 17.59], [-3.14, 1.84, 18.05], [-3.14, 3.68, 18.86], [-3.14, 0.0, 18.86], [-3.14, 5.52, 19.68], [-1.57, 0.35, 20.13], [-1.57, 3.33, 20.13], [0.0, 1.84, 21.31], [-1.57, 5.52, 21.34], [-3.14, 7.01, 22.52], [-3.14, 4.03, 22.52], [-1.57, 1.84, 22.97], [-1.57, 3.68, 23.79], [-1.57, 0.0, 23.79], [-1.57, 5.52, 24.61], [0.0, 0.35, 25.06], [0.0, 3.33, 25.06], [-1.56, 1.85, 26.24], [-3.15, 5.52, 26.27], [-1.53, 7.05, 27.51], [-1.62, 4.08, 27.44], [-0.0, 1.84, 27.9], [-3.14, 3.64, 28.74], [-3.1, 0.06, 28.76], [-3.22, 5.53, 29.46], [-1.43, 0.42, 30.0], [-1.47, 3.41, 30.0], [-1.62, 5.84, 30.82], [-7.86, 1.84, 6.9], [1.57, 7.08, 7.73], [1.57, 3.95, 7.73], [-0.01, 1.84, 8.29], [0.0, 3.73, 9.01], [-6.28, 7.31, 9.01], [0.0, 5.52, 9.82], [-7.85, 0.29, 10.29], [-7.85, 3.39, 10.29], [-6.28, 1.84, 11.45], [1.57, 5.52, 11.49], [0.0, 7.01, 12.67], [0.0, 4.03, 12.67], [-7.86, 1.84, 13.12], [1.57, 3.68, 13.94], [-7.86, 0.0, 13.94], [1.57, 5.52, 14.76], [0.0, 0.35, 15.21], [0.0, 3.33, 15.21], [-7.86, 1.84, 16.39], [0.0, 5.52, 16.41], [1.57, 7.01, 17.59], [1.57, 4.03, 17.59], [0.0, 1.84, 18.05], [0.0, 3.68, 18.86], [0.0, 0.0, 18.86], [0.0, 5.52, 19.68], [-7.86, 0.35, 20.13], [-7.86, 3.33, 20.13], [-6.28, 1.84, 21.31], [1.57, 5.52, 21.34], [0.0, 7.01, 22.52], [0.0, 4.03, 22.52], [-7.86, 1.84, 22.97], [1.57, 3.68, 23.79], [-7.86, 0.0, 23.79], [1.57, 5.52, 24.61], [-6.28, 0.35, 25.06], [-6.28, 3.33, 25.06], [-7.87, 1.83, 26.22], [0.0, 5.55, 26.25], [1.54, 7.0, 27.43], [1.58, 4.01, 27.36], [-6.28, 1.82, 27.84], [-0.0, 3.76, 28.64], [-6.3, 7.28, 28.65], [0.1, 5.55, 29.56], [-7.94, 0.3, 29.97], [-7.93, 3.21, 29.85], [0.84, 4.15, 31.79], [-5.57, 0.21, 50.74], [-4.78, 2.04, 50.3], [-7.53, 1.12, 50.74], [-1.24, 4.8, 50.05], [-4.78, 2.04, 48.21], [-6.74, 2.96, 47.9], [-5.56, 0.2, 47.61], [-0.46, 6.64, 47.46], [-6.74, 2.96, 45.74], [-7.53, 1.12, 45.33], [-4.78, 2.04, 45.49], [-5.56, 0.2, 45.0], [-7.53, 1.12, 43.23], [-5.56, 0.2, 42.9], [-6.74, 2.96, 42.74], [-3.21, 5.72, 42.49], [-5.56, 0.2, 40.74], [-4.78, 2.04, 40.33], [-7.52, 1.12, 40.49], [-1.24, 4.8, 40.0], [-4.78, 2.04, 38.23], [-6.74, 2.96, 37.9], [-5.56, 0.2, 37.74], [-0.46, 6.64, 37.49], [-6.82, 2.98, 35.78], [-7.54, 1.15, 35.24], [-4.77, 2.05, 35.73], [-5.54, 0.37, 34.99], [-7.47, 1.13, 33.03], [-5.5, 0.17, 32.86], [-1.23, 4.84, 32.86], [-3.22, 5.74, 33.26], [-4.0, 3.89, 50.74], [-3.21, 5.72, 50.3], [-5.95, 4.8, 50.74], [-2.82, 1.12, 50.05], [-3.21, 5.72, 48.21], [-5.17, 6.64, 47.9], [-3.99, 3.88, 47.61], [-2.03, 2.96, 47.46], [-5.17, 6.64, 45.74], [-5.95, 4.8, 45.33], [-3.2, 5.72, 45.49], [-3.99, 3.88, 45.0], [-5.96, 4.8, 43.23], [-3.99, 3.88, 42.9], [-5.17, 6.64, 42.74], [-4.78, 2.04, 42.49], [-3.99, 3.88, 40.74], [-3.21, 5.72, 40.33], [-5.95, 4.8, 40.49], [-2.81, 1.12, 40.0], [-3.21, 5.72, 38.23], [-5.17, 6.64, 37.9], [-3.99, 3.88, 37.74], [-2.03, 2.96, 37.49], [-5.21, 6.67, 35.71], [-5.95, 4.78, 35.39], [-3.2, 5.72, 35.28], [-4.02, 3.71, 34.97], [-6.04, 4.73, 33.37], [-4.03, 3.92, 32.85], [-2.89, 1.16, 32.37], [-4.77, 1.98, 31.71], [-0.07, 2.05, 50.74], [0.72, 3.88, 50.3], [-2.03, 2.96, 50.74], [-5.17, 6.64, 50.05], [0.72, 3.88, 48.21], [-1.24, 4.8, 47.9], [-0.07, 2.04, 47.61], [-7.53, 1.12, 47.46], [-1.24, 4.8, 45.74], [-2.03, 2.96, 45.33], [0.72, 3.88, 45.49], [-0.06, 2.04, 45.0], [-2.03, 2.96, 43.23], [-0.06, 2.04, 42.9], [-1.24, 4.8, 42.74], [-0.85, 0.2, 42.49], [-0.06, 2.04, 40.74], [0.72, 3.88, 40.33], [-2.03, 2.96, 40.49], [-5.17, 6.64, 40.0], [0.72, 3.88, 38.23], [-1.24, 4.8, 37.9], [-0.06, 2.04, 37.74], [-7.53, 1.12, 37.49], [-1.19, 4.77, 35.7], [-2.01, 2.93, 35.23], [0.7, 3.88, 35.52], [-0.07, 2.01, 34.75], [-2.1, 2.94, 33.01], [-0.08, 1.93, 32.55], [-5.06, 6.54, 32.89], [-1.14, 0.18, 32.09], [1.5, 5.72, 50.74], [-0.85, 0.21, 50.3], [-0.46, 6.64, 50.74], [-6.74, 2.96, 50.05], [-0.85, 0.2, 48.21], [-2.81, 1.12, 47.9], [1.51, 5.72, 47.61], [-5.96, 4.8, 47.46], [-2.81, 1.12, 45.74], [-0.46, 6.64, 45.33], [-0.85, 0.2, 45.49], [1.51, 5.72, 45.0], [-0.46, 6.64, 43.23], [1.51, 5.72, 42.9], [-2.81, 1.12, 42.74], [0.72, 3.88, 42.49], [1.51, 5.72, 40.74], [-0.85, 0.2, 40.33], [-0.46, 6.64, 40.49], [-6.74, 2.96, 40.0], [-0.85, 0.2, 38.23], [-2.81, 1.12, 37.9], [1.51, 5.72, 37.74], [-5.96, 4.8, 37.49], [-2.74, 1.11, 35.79], [-0.46, 6.67, 35.38], [-0.83, 0.21, 35.65], [1.51, 5.75, 35.06], [-0.39, 6.79, 33.35], [1.55, 5.85, 33.02], [-6.68, 2.98, 32.47], [0.05, 1.83, 30.42]], "largest_force_eV_per_A": 0.066}, "notes_on_the_results": {"warnings": ["The slab of CaPtO₃ carries a field, by which its levels are put 0.14 eV lower at the interface than in its middle. The values are less sure for that.", "Alone, the slab of CaPtO₃ has states deep in its gap, as a face that isn't fully reconstructed does. Its bare levels, the dipole and the work may therefore be far from a real surface's, and so may the line-up where the crystals hardly bond.", "The joined cell has rearranged, moving an atom of Ca in CaPtO₃ by 1.7 Å and an atom of Mg in Mg₂NF by 3.0 Å, and another search could end elsewhere.", "The crystals have begun to react or mix, and the values include that. These atoms have lost at least half of their shortest bonds to their own crystal, and are bonded to the other: 1 Ca of CaPtO₃ (from O to N) and 1 Mg of Mg₂NF (from F to O).", "Alone, the slab of CaPtO₃ has rearranged, moving an atom of Ca by 4.0 Å. Its bare levels are that slab's, and the work is measured against it.", "The comparison with measurements ranked the pairs of endings by their works of separation less the learned potential's costs of cutting their faces, and wasn't repeated with this ranking."], "why_null": "Values of other_endings that aren't known to be sound are left out."}, "run_times": ["structure search with the learned potential PET-MAD and D3 (278 atoms): 787 s on 16 vCPUs (Intel Xeon).", "r²SCAN+rVV10 potentials and edges of a bulk crystal in our DFT code, 2 runs (8 to 10 atoms): 4 to 5 s each on 16 vCPUs (AMD EPYC).", "HSE06 band edges of a bulk crystal in our DFT code, 2 runs (8 to 10 atoms): 4 to 6 s each on 16 vCPUs (AMD EPYC).", "r²SCAN+rVV10 relaxation of a slab in our DFT code, 7 runs (128 to 278 atoms): 69 to 1,148 s each on 16 vCPUs (AMD EPYC, Intel Xeon).", "r²SCAN+rVV10 single point of a slab in our DFT code, 3 runs (278 atoms): 371 to 653 s each on 60 vCPUs (AMD EPYC).", "r²SCAN+rVV10 single point of a slab in our DFT code, 4 runs (128 to 150 atoms): 109 to 221 s each on 16 vCPUs (AMD EPYC, Intel Xeon).", "r²SCAN+rVV10 single points of two or three slabs that differ in their far faces, for the ranking, in our DFT code, 2 runs (50 to 60 atoms): 195 to 467 s each on 16 vCPUs (Intel Xeon).", "HSE06 band edges of CaPtO₃, at listed points and over the zone, in our DFT code (10 atoms): 29 s on 16 vCPUs (Intel Xeon).", "HSE06 band edges of Mg₂NF, at listed points and over the zone, in our DFT code (8 atoms): 10 s on 16 vCPUs (AMD EPYC)."]}